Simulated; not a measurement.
{"formula": "Cs2NaGdI6", "space_group": "Fm-3m", "property": "orbital make-up of the electronic states", "method": {"name": "r²SCAN+rVV10, with Löwdin's projections of the states", "program": "our DFT code", "known_error": "In our tests on 61 crystals, our DFT code and VASP agreed within 0.05 eV on a centre and 1 point on a share nine times in ten, but another choice of orbitals often changes a share by 10 to 60% of itself, and typically moves a centre by 0.1 eV, or by 0.3 for an early metal's d and 0.7 for a metal's p."}, "notes": ["Our DFT code projects the states on free atoms' orbitals, made orthogonal by Löwdin's method, and our own script averages over energy, so counts and shares are approximate.", "A shell's centre is the mean energy of the middle 80% of its filled states, over all its element's atoms, and its marks are the means around their 10% and 90% points. Its count includes its share of the bonds, so a formally empty shell has one too.", "r²SCAN puts Gd's filled 4f states about 3 eV too high, and its empty ones too low.", "Energies are from the valence-band top, and states are counted down to −12 eV, or −17 for Cs 5p, Gd 5d and I 5p. A shell may have gaps between its marks, so its centre is a mean and needn't be a level. Weight in a distant band can pull a mark far out, and the centre too.", "The shares of the highest filled and the lowest empty state are means over any states that are degenerate with them. Those within 0.3 eV can differ, since a flatter band nearby can outweigh that state.", "The rest of the states lies in shells that aren't named, such as most elements' outer s, or in no orbital, as between the atoms. Most metals' empty p shells aren't projected on, so their neighbours' counts and shares take in part of that weight.", "The empty d shell of Cs isn't projected on, so the other atoms' shares take in part of that weight.", "The d shell of Gd is wide enough to take in part of the neighbours' states, so its weight in the filled states can be too high.", "These states are calculated without spin–orbit coupling, which would split Cs 5p, Gd 4f and I 5p.", "The remaining notes are on the crystal's structure and ground state.", "The gap of a halide in r²SCAN+rVV10 is typically 25 to 35% too narrow, by our tests.", "With spin–orbit coupling a gap in r²SCAN+rVV10 is usually too narrow, so it needn't be nearer the real one than the gap without.", "r²SCAN+rVV10 can choose the wrong magnetic order, or give one to a crystal that really has none."], "caution": "The crystal's structure or ground state is in some doubt; see the notes after the results.", "structure": {"cell": {"a": 12.152}, "sites": [["Cs", "8c", 0.25, 0.25, 0.25], ["Na", "4a", 0, 0, 0], ["Gd", "4b", 0.5, 0.5, 0.5], ["I", "24e", 0.2517, 0, 0]], "relaxed_in": "r²SCAN+rVV10", "starting_structure": "a guess, made by putting other elements into another crystal's structure, and relaxing or resizing it with learned potentials"}, "values": {"filled_shells": {"Cs 5p": {"electrons_per_atom": 6.0, "centre_eV": -7.52, "lower_mark_eV": -7.5, "upper_mark_eV": -7.5}, "Gd 5d": {"electrons_per_atom": 1.9, "centre_eV": null, "lower_mark_eV": null, "upper_mark_eV": -1.2}, "Gd 4f": {"electrons_per_atom": 7.1, "centre_eV": -4.43, "lower_mark_eV": -4.4, "upper_mark_eV": -4.4}, "I 5p": {"electrons_per_atom": 5.5, "centre_eV": -1.19, "lower_mark_eV": -2.2, "upper_mark_eV": -0.3}}, "shares_within_0.3_eV_of_the_valence_band_top_percent": {"I 5p": 99, "the rest": 1}, "shares_within_0.3_eV_of_the_conduction_band_bottom_percent": {"Gd 4f": 98, "I 5p": 1, "the rest": 1}, "shares_of_the_highest_filled_state_percent": {"I 5p": 100}, "shares_of_the_lowest_empty_state_percent": {"Gd 4f": 99, "the rest": 1}, "other_spins_edge_below_the_valence_band_top_eV": 0.01, "other_spins_edge_above_the_conduction_band_bottom_eV": 0.71, "top_and_bottom_have_opposite_spins": true}, "ground_state": {"method": "r²SCAN+rVV10", "program": "our DFT code", "energy_above_hull_meV_per_atom": 11, "magnetic_order": "ferromagnetic", "kind_of_order_is_decided_in_this_method": false}, "notes_on_the_results": {"notes": ["Part of Gd 5d lies far down, among the s bands, which pull its lower mark down to −10.6 eV, and can pull its centre too, which comes out at −2.55 eV, so neither is given as a value.", "The highest energy at which Cs 5p holds most of the states is −7.45 eV, and the next band begins 3.00 eV above that.", "The remaining notes are on the crystal's structure and ground state.", "The magnetic order is undecided, since the lowest states are too close to rank with confidence. The spins lie 8.6 Å or more apart and hardly couple, so they would be paramagnetic at all but the lowest temperatures."]}, "run_times": {"this_property": ["Our DFT code, r²SCAN+rVV10 single point with density of states (10 atoms, 4×4×4 k-mesh, 8×8×8 k-mesh for the density of states, spin-polarised): 22 s on 16 vCPUs (AMD EPYC)."]}}